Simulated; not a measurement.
{"formula": "KGdSiSe4", "space_group": "P2_1", "property": "orbital make-up of the electronic states", "method": {"name": "r²SCAN+rVV10, with Löwdin's projections of the states", "program": "our DFT code", "known_error": "In our tests on 61 crystals, our DFT code and VASP agreed within 0.05 eV on a centre and 1 point on a share nine times in ten, but another choice of orbitals often changes a share by 10 to 60% of itself, and typically moves a centre by 0.1 eV, or by 0.3 for an early metal's d and 0.7 for a metal's p."}, "notes": ["Our DFT code projects the states on free atoms' orbitals, made orthogonal by Löwdin's method, and our own script averages over energy, so counts and shares are approximate.", "A shell's centre is the mean energy of the middle 80% of its filled states, over all its element's atoms, and its marks are the means around their 10% and 90% points. Its count includes its share of the bonds, so a formally empty shell has one too.", "r²SCAN puts Gd's filled 4f states about 3 eV too high, and its empty ones too low.", "Energies are from the valence-band top, and states are counted down to −12 eV, or −17 for K 3p, Gd 5d, Si 3p and Se 4p. A shell may have gaps between its marks, so its centre is a mean and needn't be a level. Weight in a distant band can pull a mark far out, and the centre too.", "The shares of the highest filled and the lowest empty state are means over any states that are degenerate with them. Those within 0.3 eV can differ, since a flatter band nearby can outweigh that state.", "The rest of the states lies in shells that aren't named, such as most elements' outer s, or in no orbital, as between the atoms. Most metals' empty p shells aren't projected on, so their neighbours' counts and shares take in part of that weight.", "The d shell of Gd is wide enough to take in part of the neighbours' states, so its weight in the filled states can be too high.", "These states are calculated without spin–orbit coupling, which would split Gd 4f and Se 4p.", "The remaining notes are on the crystal's structure and ground state.", "The gap in r²SCAN+rVV10 is typically 20 to 30% too narrow, by our tests.", "r²SCAN+rVV10 can choose the wrong magnetic order, or give one to a crystal that really has none."], "caution": "The crystal's structure or ground state is in some doubt; see the notes after the results.", "structure": {"cell": {"a": 6.667, "b": 6.923, "c": 8.813, "beta": 107.99}, "sites": [["K", "2a", 0.2427, 0, 0.4376], ["Gd", "2a", 0.2689, 0.0116, 0.9478], ["Si", "2a", 0.2826, 0.4757, 0.1798], ["Se", "2a", 0.0783, 0.4225, 0.9249], ["Se", "2a", 0.0857, 0.4749, 0.345], ["Se", "2a", 0.47, 0.738, 0.7708], ["Se", "2a", 0.4855, 0.746, 0.2126]], "relaxed_in": "r²SCAN+rVV10", "starting_structure": "a guess, made by putting other elements into another crystal's structure, and relaxing or resizing it with learned potentials"}, "values": {"filled_shells": {"K 3p": {"electrons_per_atom": 6.0, "centre_eV": -13.24, "lower_mark_eV": -13.4, "upper_mark_eV": -13.0}, "Gd 5d": {"electrons_per_atom": 1.7, "centre_eV": null, "lower_mark_eV": null, "upper_mark_eV": -0.7}, "Gd 4f": {"electrons_per_atom": 7.1, "centre_eV": -4.62, "lower_mark_eV": -4.6, "upper_mark_eV": -4.6}, "Si 3p": {"electrons_per_atom": 2.3, "centre_eV": null, "lower_mark_eV": null, "upper_mark_eV": -2.6}, "Se 4p": {"electrons_per_atom": 4.7, "centre_eV": -1.87, "lower_mark_eV": -4.4, "upper_mark_eV": -0.4}}, "shares_within_0.3_eV_of_the_valence_band_top_percent": {"Se 4p": 93, "Gd 5d": 3, "Gd 4f": 1, "the rest": 3}, "shares_within_0.3_eV_of_the_conduction_band_bottom_percent": {"Gd 4f": 95, "Gd 5d": 2, "Se 4p": 1, "the rest": 2}, "shares_of_the_highest_filled_state_percent": {"Se 4p": 92, "Gd 5d": 4, "Gd 4f": 1, "the rest": 3}, "shares_of_the_lowest_empty_state_percent": {"Gd 4f": 67, "Gd 5d": 19, "Se 4p": 5, "Si 3p": 1, "the rest": 9}}, "ground_state": {"method": "r²SCAN+rVV10", "program": "our DFT code", "energy_above_hull_meV_per_atom": 0, "magnetic_order": "antiferromagnetic", "kind_of_order_is_decided_in_this_method": false}, "notes_on_the_results": {"notes": ["Part of Gd 5d lies far down, among the s bands, which pull its lower mark down to −11.5 eV, and can pull its centre too, which comes out at −2.92 eV, so neither is given as a value.", "Part of Si 3p lies far down, among the s bands, which pull its lower mark down to −12.2 eV, and can pull its centre too, which comes out at −5.82 eV, so neither is given as a value.", "The highest energy at which K 3p holds most of the states is −13.05 eV, and the next band begins 0.60 eV above that.", "The remaining notes are on the crystal's structure and ground state.", "The magnetic order is undecided, since the lowest states are too close to rank with confidence."]}, "run_times": {"this_property": ["Our DFT code, r²SCAN+rVV10 single point with density of states (14 atoms, 48 k-points, 504-point k-mesh for the density of states, spin-polarised): 7.7 min on 16 vCPUs (Intel Xeon)."]}}